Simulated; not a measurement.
{"series": "Thermal ALD from Mo(C6H6)2 and SiH4", "what_changes": "the film or its face", "about": "These values are gathered from the members' own records, and the series may have further members that aren't given here. A pair of members is compared in the methods that have both. The methods disagree on it if two put it in opposite orders, each by more than any stated margin, and it's otherwise too close to tell if one is within that margin. Signs are counted likewise. A percentage is null where the mean size is within the margin. Agreement between methods doesn't show that they're right.", "quantities": [{"quantity": "the lowest temperature at which one dose of the precursor by itself leaves a C atom a nm² in broken ligands, in K", "methods_and_checks": ["Our own mean-field simulations of thermal ALD on one face of the film, every 25 °C from 50 to 650 °C, with rate constants from plane-wave DFT: rev-vdW-DF2's structures and vibrations, and each functional's single points. Doses are 10 Pa of the precursor for 2 s and 100 Pa of each co-reactant for 10 s. optB88-vdW is close kin to rev-vdW-DF2, and RPBE has no dispersion, which can give a molecule a false barrier to landing. The model has only the film's own surface and buries free carbon only where a quantity says so, so it can miss the decomposition that ends a real window. It assumes that by-products never return, so that an uphill cycle can run, that a dose of Si or B limits itself, and that just one layer of a compound film can react in a cycle, and mixes freely. It also assumes that H and a co-reactant's own species don't crowd the precursor's, though in DFT's layers they do. Many windows rest on that, so a note gives rev-vdW-DF2's value with shared crowding where it differs. Each cycle has its own list of steps, whose choice can change a carbon-bearing precursor's growth hundreds of times, and decide whether there is any. A full layer can jam, since a step's products need their whole size in it, which can give a false lack of growth. Growth can be very sensitive to those sizes: making one residue 7% smaller cut one cycle's a hundredfold, and giving fragments that differ only in H their own sizes, in place of one, moved some onsets by over 200 K, in several functionals alike. Growth counts as the film's where it's near its composition, the precursor doesn't go on depositing with its residues, and no one foreign solid stays favoured, with over one atom a nm² of its foreign elements on the face, through all the doses (in unlimited growth, the precursor's) of the last cycle, or of most of the last ones where they swing. One usually is after some dose, so a real film may be impure. Growth doesn't count as self-limited where a longer dose of the precursor, or of a co-reactant with Al or Zn, was found to raise the deposit steeply, to several layers. All four functionals put every checked deposition from a halide, a carbonyl or RuO4 too far uphill, by about half of its enthalpy's mean size, so a lack of growth, or etching, may be false even where they agree. This model missed our pass mark against published processes (70% of each outcome right, and temperatures within 50 K, better than guessing their median and 75% in order). So did an earlier version, whose cases guided its changes. It ran at its own doses, on flat faces, and is fitted to no case, but wasn't built blind to any. Growth counted, self-limited or not, at any temperature that the paper tried, unless one foreign solid stayed favoured. The figures are rev-vdW-DF2's. Its new cases are too few for a pass. Of 6 processes that grew the metal, it grew it in 3, but all of those are just old cases with one more dose. In 6 that grew an oxide or a nitride, it grew no metal, but nothing else either. For 7 precursors, its temperatures of decomposition were a mean 219 K from the published ones (42% of the absolute temperature; +162 K with its sign), or 120 K (23%; +40 K) if their carbon can become graphite, against 85 K for guessing their median. Many of the published ones are only upper bounds, and one is disputed. On the old cases, which are no test of the changes, it grew the metal in 19 of the 24 that did (RPBE in 4, and rev-vdW-DF2 in 2 if every adsorbate crowds every other), and wrongly in 3 of the 11 that didn't. It was off by 78 K (16%; +58 K) in 18 lowest reported temperatures of growth, against 47 K for guessing, and by 267 K (50%; +255 K) in 8 of decomposition, or 126 K (24%; +37 K) with graphite, against 86 K. Temperatures outside 50 to 650 °C count as those ends, and without graphite 9 of the 15 precursors didn't decompose below 650 °C. Most of the processes that grew the metal burn the ligands of Ru, Rh or Ir, and none confirms the model's growth from a chloride, or of a silicide or an aluminide. The model also missed our pass mark on published processes for Co, Cu, Ni, Pt, W and four nitrides, with no silicide or aluminide among them. They were listed beforehand, but the model was then changed after runs on closely related cycles, and a few weren't calculated. In rev-vdW-DF2 it grew the metal in 13 of 15 that did (7 if every adsorbate crowds every other, and 4 in RPBE), though two of those were only a Cu precursor's own decomposition. The count stayed at 13 until more of nitrogen's steps were added, which made it 14, but that came after these results had been seen, so the gain is no test. It grew the metal in just 2 of 12 more that had been set aside as poorer tests. It grew a conducting nitride in 2 of 10 that did, and only from 450 °C. Of 28 that gave an oxide, another nitride or nothing, it wrongly grew the conductor in 11 (4 with that crowding), and nothing in 14. With O₂ or O₃ as the only co-reactant, all 12 processes of Co, Cu, Ni and W really gave oxides, but it gave the metal in 7. It was off by a mean 122 K (23% of the absolute temperature; +89 K with its sign) in 11 lowest reported temperatures of growth, most of all on the nitrides, against 79 K for guessing their median. In 11 temperatures of decomposition, many only bounds and none on Cu or Ni, it was off by 264 K (51%; +264 K), or 135 K (26%; +84 K) with graphite, against 66 K. Those figures count as 650 °C the 2 that didn't grow below that, and the 7 that didn't decompose (1 with graphite)."], "members": [{"member": "Mo₃Si(110)", "note": "None up to 923 K in RPBE. Perhaps lower in rev-vdW-DF2, r²SCAN+rVV10 and optB88-vdW. The precursor's carbon has no sink in the model's main runs, so any that stays shuts the face, and limits the growth by assumption. A lack of deposition by the precursor alone, or a window's upper end, is therefore no sign that it's stable. In the other limit, if its carbon can also become graphite with no barrier, which may be too easy, the precursor alone first goes on depositing at 300 °C in rev-vdW-DF2. Only bare C atoms and chains become graphite, so any other fragments can jam the face, and delay that by over 100 K.", "rev-vdW-DF2": 323.0, "r²SCAN+rVV10": 323.0, "optB88-vdW": 323.0}, {"member": "Mo₅Si₃(110)", "note": "None up to 923 K in RPBE. Perhaps lower in rev-vdW-DF2, r²SCAN+rVV10 and optB88-vdW. The precursor's carbon has no sink in the model's main runs, so any that stays shuts the face, and limits the growth by assumption. A lack of deposition by the precursor alone, or a window's upper end, is therefore no sign that it's stable. In the other limit, if its carbon can also become graphite with no barrier, which may be too easy, the precursor alone first goes on depositing at 500 °C in rev-vdW-DF2. Only bare C atoms and chains become graphite, so any other fragments can jam the face, and delay that by over 100 K.", "rev-vdW-DF2": 323.0, "r²SCAN+rVV10": 323.0, "optB88-vdW": 323.0}, {"member": "hexagonal MoSi₂(10-11)", "note": "None up to 923 K in RPBE. The precursor's carbon has no sink in the model's main runs, so any that stays shuts the face, and limits the growth by assumption. A lack of deposition by the precursor alone, or a window's upper end, is therefore no sign that it's stable. In the other limit, if its carbon can also become graphite with no barrier, which may be too easy, the precursor alone first goes on depositing at 525 °C in rev-vdW-DF2. Only bare C atoms and chains become graphite, so any other fragments can jam the face, and delay that by over 100 K.", "rev-vdW-DF2": 373.0, "r²SCAN+rVV10": 423.0, "optB88-vdW": 598.0}, {"member": "tetragonal MoSi₂(110)", "note": "None up to 923 K in RPBE. Perhaps lower in rev-vdW-DF2, r²SCAN+rVV10 and optB88-vdW. The precursor's carbon has no sink in the model's main runs, so any that stays shuts the face, and limits the growth by assumption. A lack of deposition by the precursor alone, or a window's upper end, is therefore no sign that it's stable. In the other limit, if its carbon can also become graphite with no barrier, which may be too easy, the precursor alone first goes on depositing at 475 °C in rev-vdW-DF2. Only bare C atoms and chains become graphite, so any other fragments can jam the face, and delay that by over 100 K.", "rev-vdW-DF2": 323.0, "r²SCAN+rVV10": 323.0, "optB88-vdW": 323.0}, {"member": "tetragonal MoSi₂(112)", "note": "None up to 923 K in RPBE. Perhaps lower in rev-vdW-DF2, r²SCAN+rVV10 and optB88-vdW. Any metal from the precursor by itself grows at this compound face's rates, though it would soon cover the face, so such growth may be false. The precursor's carbon has no sink in the model's main runs, so any that stays shuts the face, and limits the growth by assumption. A lack of deposition by the precursor alone, or a window's upper end, is therefore no sign that it's stable. In the other limit, if its carbon can also become graphite with no barrier, which may be too easy, the precursor alone still stops up to 650 °C in rev-vdW-DF2. Other residues, or fragments that don't reach bare C, can still shut the face, so that is no sign of stability either.", "rev-vdW-DF2": 323.0, "r²SCAN+rVV10": 323.0, "optB88-vdW": 323.0}], "agreement": {"margin": 25.0, "all methods": {"on_each_member's_sign": {"agree": 5, "disagree": 0}, "on_each_pair's_order": {"agree": 4, "disagree": 0, "too_close_to_tell": 6}}, "r²SCAN+rVV10 against rev-vdW-DF2": {"on_each_member's_sign": {"agree": 5, "disagree": 0}, "on_each_pair's_order": {"agree": 4, "disagree": 0, "too_close_to_tell": 6}, "mean_difference": 10.0, "mean_absolute_difference_as_percent_of_the_mean_size": 3.0, "mean_absolute_difference_in_changes_between_members_as_percent_of_their_mean_size": null}, "optB88-vdW against rev-vdW-DF2": {"on_each_member's_sign": {"agree": 5, "disagree": 0}, "on_each_pair's_order": {"agree": 4, "disagree": 0, "too_close_to_tell": 6}, "mean_difference": 45.0, "mean_absolute_difference_as_percent_of_the_mean_size": 13.5, "mean_absolute_difference_in_changes_between_members_as_percent_of_their_mean_size": null}}}, {"quantity": "the lowest temperature at which the precursor by itself goes on depositing if its carbon can also become graphite with no barrier, in K", "methods_and_checks": ["Our own mean-field simulations of thermal ALD on one face of the film, every 25 °C from 50 to 650 °C, with rate constants from plane-wave DFT: rev-vdW-DF2's structures and vibrations, and each functional's single points. Doses are 10 Pa of the precursor for 2 s and 100 Pa of each co-reactant for 10 s. optB88-vdW is close kin to rev-vdW-DF2, and RPBE has no dispersion, which can give a molecule a false barrier to landing. The model has only the film's own surface and buries free carbon only where a quantity says so, so it can miss the decomposition that ends a real window. It assumes that by-products never return, so that an uphill cycle can run, that a dose of Si or B limits itself, and that just one layer of a compound film can react in a cycle, and mixes freely. It also assumes that H and a co-reactant's own species don't crowd the precursor's, though in DFT's layers they do. Many windows rest on that, so a note gives rev-vdW-DF2's value with shared crowding where it differs. Each cycle has its own list of steps, whose choice can change a carbon-bearing precursor's growth hundreds of times, and decide whether there is any. A full layer can jam, since a step's products need their whole size in it, which can give a false lack of growth. Growth can be very sensitive to those sizes: making one residue 7% smaller cut one cycle's a hundredfold, and giving fragments that differ only in H their own sizes, in place of one, moved some onsets by over 200 K, in several functionals alike. Growth counts as the film's where it's near its composition, the precursor doesn't go on depositing with its residues, and no one foreign solid stays favoured, with over one atom a nm² of its foreign elements on the face, through all the doses (in unlimited growth, the precursor's) of the last cycle, or of most of the last ones where they swing. One usually is after some dose, so a real film may be impure. Growth doesn't count as self-limited where a longer dose of the precursor, or of a co-reactant with Al or Zn, was found to raise the deposit steeply, to several layers. All four functionals put every checked deposition from a halide, a carbonyl or RuO4 too far uphill, by about half of its enthalpy's mean size, so a lack of growth, or etching, may be false even where they agree. This model missed our pass mark against published processes (70% of each outcome right, and temperatures within 50 K, better than guessing their median and 75% in order). So did an earlier version, whose cases guided its changes. It ran at its own doses, on flat faces, and is fitted to no case, but wasn't built blind to any. Growth counted, self-limited or not, at any temperature that the paper tried, unless one foreign solid stayed favoured. The figures are rev-vdW-DF2's. Its new cases are too few for a pass. Of 6 processes that grew the metal, it grew it in 3, but all of those are just old cases with one more dose. In 6 that grew an oxide or a nitride, it grew no metal, but nothing else either. For 7 precursors, its temperatures of decomposition were a mean 219 K from the published ones (42% of the absolute temperature; +162 K with its sign), or 120 K (23%; +40 K) if their carbon can become graphite, against 85 K for guessing their median. Many of the published ones are only upper bounds, and one is disputed. On the old cases, which are no test of the changes, it grew the metal in 19 of the 24 that did (RPBE in 4, and rev-vdW-DF2 in 2 if every adsorbate crowds every other), and wrongly in 3 of the 11 that didn't. It was off by 78 K (16%; +58 K) in 18 lowest reported temperatures of growth, against 47 K for guessing, and by 267 K (50%; +255 K) in 8 of decomposition, or 126 K (24%; +37 K) with graphite, against 86 K. Temperatures outside 50 to 650 °C count as those ends, and without graphite 9 of the 15 precursors didn't decompose below 650 °C. Most of the processes that grew the metal burn the ligands of Ru, Rh or Ir, and none confirms the model's growth from a chloride, or of a silicide or an aluminide. The model also missed our pass mark on published processes for Co, Cu, Ni, Pt, W and four nitrides, with no silicide or aluminide among them. They were listed beforehand, but the model was then changed after runs on closely related cycles, and a few weren't calculated. In rev-vdW-DF2 it grew the metal in 13 of 15 that did (7 if every adsorbate crowds every other, and 4 in RPBE), though two of those were only a Cu precursor's own decomposition. The count stayed at 13 until more of nitrogen's steps were added, which made it 14, but that came after these results had been seen, so the gain is no test. It grew the metal in just 2 of 12 more that had been set aside as poorer tests. It grew a conducting nitride in 2 of 10 that did, and only from 450 °C. Of 28 that gave an oxide, another nitride or nothing, it wrongly grew the conductor in 11 (4 with that crowding), and nothing in 14. With O₂ or O₃ as the only co-reactant, all 12 processes of Co, Cu, Ni and W really gave oxides, but it gave the metal in 7. It was off by a mean 122 K (23% of the absolute temperature; +89 K with its sign) in 11 lowest reported temperatures of growth, most of all on the nitrides, against 79 K for guessing their median. In 11 temperatures of decomposition, many only bounds and none on Cu or Ni, it was off by 264 K (51%; +264 K), or 135 K (26%; +84 K) with graphite, against 66 K. Those figures count as 650 °C the 2 that didn't grow below that, and the 7 that didn't decompose (1 with graphite)."], "members": [{"member": "Mo₃Si(110)", "note": "No temperature can be given in RPBE. The precursor's carbon has no sink in the model's main runs, so any that stays shuts the face, and limits the growth by assumption. A lack of deposition by the precursor alone, or a window's upper end, is therefore no sign that it's stable. In the other limit, if its carbon can also become graphite with no barrier, which may be too easy, the precursor alone first goes on depositing at 300 °C in rev-vdW-DF2. Only bare C atoms and chains become graphite, so any other fragments can jam the face, and delay that by over 100 K.", "rev-vdW-DF2": 573.0, "r²SCAN+rVV10": 598.0, "optB88-vdW": 598.0}, {"member": "Mo₅Si₃(110)", "note": "No temperature can be given in RPBE. The precursor's carbon has no sink in the model's main runs, so any that stays shuts the face, and limits the growth by assumption. A lack of deposition by the precursor alone, or a window's upper end, is therefore no sign that it's stable. In the other limit, if its carbon can also become graphite with no barrier, which may be too easy, the precursor alone first goes on depositing at 500 °C in rev-vdW-DF2. Only bare C atoms and chains become graphite, so any other fragments can jam the face, and delay that by over 100 K.", "rev-vdW-DF2": 773.0, "r²SCAN+rVV10": 823.0, "optB88-vdW": 773.0}, {"member": "hexagonal MoSi₂(10-11)", "note": "No temperature can be given in RPBE. The precursor's carbon has no sink in the model's main runs, so any that stays shuts the face, and limits the growth by assumption. A lack of deposition by the precursor alone, or a window's upper end, is therefore no sign that it's stable. In the other limit, if its carbon can also become graphite with no barrier, which may be too easy, the precursor alone first goes on depositing at 525 °C in rev-vdW-DF2. Only bare C atoms and chains become graphite, so any other fragments can jam the face, and delay that by over 100 K.", "rev-vdW-DF2": 798.0, "r²SCAN+rVV10": 848.0, "optB88-vdW": 823.0}, {"member": "tetragonal MoSi₂(110)", "note": "No temperature can be given in RPBE. With shared crowding, 723 K. The precursor's carbon has no sink in the model's main runs, so any that stays shuts the face, and limits the growth by assumption. A lack of deposition by the precursor alone, or a window's upper end, is therefore no sign that it's stable. In the other limit, if its carbon can also become graphite with no barrier, which may be too easy, the precursor alone first goes on depositing at 475 °C in rev-vdW-DF2. Only bare C atoms and chains become graphite, so any other fragments can jam the face, and delay that by over 100 K.", "rev-vdW-DF2": 748.0, "r²SCAN+rVV10": 823.0, "optB88-vdW": 748.0}, {"member": "tetragonal MoSi₂(112)", "note": "No temperature can be given in rev-vdW-DF2, r²SCAN+rVV10 and RPBE. With shared crowding, 923 K. Any metal from the precursor by itself grows at this compound face's rates, though it would soon cover the face, so such growth may be false. The precursor's carbon has no sink in the model's main runs, so any that stays shuts the face, and limits the growth by assumption. A lack of deposition by the precursor alone, or a window's upper end, is therefore no sign that it's stable. In the other limit, if its carbon can also become graphite with no barrier, which may be too easy, the precursor alone still stops up to 650 °C in rev-vdW-DF2. Other residues, or fragments that don't reach bare C, can still shut the face, so that is no sign of stability either.", "optB88-vdW": 923.0}], "agreement": {"margin": 25.0, "all methods": {"on_each_member's_sign": {"agree": 4, "disagree": 0}, "on_each_pair's_order": {"agree": 3, "disagree": 0, "too_close_to_tell": 3}}, "rev-vdW-DF2 against optB88-vdW": {"on_each_member's_sign": {"agree": 4, "disagree": 0}, "on_each_pair's_order": {"agree": 4, "disagree": 0, "too_close_to_tell": 2}, "mean_difference": -12.5, "mean_absolute_difference_as_percent_of_the_mean_size": 1.7, "mean_absolute_difference_in_changes_between_members_as_percent_of_their_mean_size": 14.3}, "r²SCAN+rVV10 against optB88-vdW": {"on_each_member's_sign": {"agree": 4, "disagree": 0}, "on_each_pair's_order": {"agree": 3, "disagree": 0, "too_close_to_tell": 3}, "mean_difference": 37.5, "mean_absolute_difference_as_percent_of_the_mean_size": 5.1, "mean_absolute_difference_in_changes_between_members_as_percent_of_their_mean_size": 35.7}}}, {"quantity": "the width of the film's window of self-limited growth up to 400 °C, in K (25 for each temperature in it)", "methods_and_checks": ["Our own mean-field simulations of thermal ALD on one face of the film, every 25 °C from 50 to 650 °C, with rate constants from plane-wave DFT: rev-vdW-DF2's structures and vibrations, and each functional's single points. Doses are 10 Pa of the precursor for 2 s and 100 Pa of each co-reactant for 10 s. optB88-vdW is close kin to rev-vdW-DF2, and RPBE has no dispersion, which can give a molecule a false barrier to landing. The model has only the film's own surface and buries free carbon only where a quantity says so, so it can miss the decomposition that ends a real window. It assumes that by-products never return, so that an uphill cycle can run, that a dose of Si or B limits itself, and that just one layer of a compound film can react in a cycle, and mixes freely. It also assumes that H and a co-reactant's own species don't crowd the precursor's, though in DFT's layers they do. Many windows rest on that, so a note gives rev-vdW-DF2's value with shared crowding where it differs. Each cycle has its own list of steps, whose choice can change a carbon-bearing precursor's growth hundreds of times, and decide whether there is any. A full layer can jam, since a step's products need their whole size in it, which can give a false lack of growth. Growth can be very sensitive to those sizes: making one residue 7% smaller cut one cycle's a hundredfold, and giving fragments that differ only in H their own sizes, in place of one, moved some onsets by over 200 K, in several functionals alike. Growth counts as the film's where it's near its composition, the precursor doesn't go on depositing with its residues, and no one foreign solid stays favoured, with over one atom a nm² of its foreign elements on the face, through all the doses (in unlimited growth, the precursor's) of the last cycle, or of most of the last ones where they swing. One usually is after some dose, so a real film may be impure. Growth doesn't count as self-limited where a longer dose of the precursor, or of a co-reactant with Al or Zn, was found to raise the deposit steeply, to several layers. All four functionals put every checked deposition from a halide, a carbonyl or RuO4 too far uphill, by about half of its enthalpy's mean size, so a lack of growth, or etching, may be false even where they agree. This model missed our pass mark against published processes (70% of each outcome right, and temperatures within 50 K, better than guessing their median and 75% in order). So did an earlier version, whose cases guided its changes. It ran at its own doses, on flat faces, and is fitted to no case, but wasn't built blind to any. Growth counted, self-limited or not, at any temperature that the paper tried, unless one foreign solid stayed favoured. The figures are rev-vdW-DF2's. Its new cases are too few for a pass. Of 6 processes that grew the metal, it grew it in 3, but all of those are just old cases with one more dose. In 6 that grew an oxide or a nitride, it grew no metal, but nothing else either. For 7 precursors, its temperatures of decomposition were a mean 219 K from the published ones (42% of the absolute temperature; +162 K with its sign), or 120 K (23%; +40 K) if their carbon can become graphite, against 85 K for guessing their median. Many of the published ones are only upper bounds, and one is disputed. On the old cases, which are no test of the changes, it grew the metal in 19 of the 24 that did (RPBE in 4, and rev-vdW-DF2 in 2 if every adsorbate crowds every other), and wrongly in 3 of the 11 that didn't. It was off by 78 K (16%; +58 K) in 18 lowest reported temperatures of growth, against 47 K for guessing, and by 267 K (50%; +255 K) in 8 of decomposition, or 126 K (24%; +37 K) with graphite, against 86 K. Temperatures outside 50 to 650 °C count as those ends, and without graphite 9 of the 15 precursors didn't decompose below 650 °C. Most of the processes that grew the metal burn the ligands of Ru, Rh or Ir, and none confirms the model's growth from a chloride, or of a silicide or an aluminide. The model also missed our pass mark on published processes for Co, Cu, Ni, Pt, W and four nitrides, with no silicide or aluminide among them. They were listed beforehand, but the model was then changed after runs on closely related cycles, and a few weren't calculated. In rev-vdW-DF2 it grew the metal in 13 of 15 that did (7 if every adsorbate crowds every other, and 4 in RPBE), though two of those were only a Cu precursor's own decomposition. The count stayed at 13 until more of nitrogen's steps were added, which made it 14, but that came after these results had been seen, so the gain is no test. It grew the metal in just 2 of 12 more that had been set aside as poorer tests. It grew a conducting nitride in 2 of 10 that did, and only from 450 °C. Of 28 that gave an oxide, another nitride or nothing, it wrongly grew the conductor in 11 (4 with that crowding), and nothing in 14. With O₂ or O₃ as the only co-reactant, all 12 processes of Co, Cu, Ni and W really gave oxides, but it gave the metal in 7. It was off by a mean 122 K (23% of the absolute temperature; +89 K with its sign) in 11 lowest reported temperatures of growth, most of all on the nitrides, against 79 K for guessing their median. In 11 temperatures of decomposition, many only bounds and none on Cu or Ni, it was off by 264 K (51%; +264 K), or 135 K (26%; +84 K) with graphite, against 66 K. Those figures count as 650 °C the 2 that didn't grow below that, and the 7 that didn't decompose (1 with graphite)."], "members": [{"member": "Mo₃Si(110)", "note": "The precursor's carbon has no sink in the model's main runs, so any that stays shuts the face, and limits the growth by assumption. A lack of deposition by the precursor alone, or a window's upper end, is therefore no sign that it's stable. In the other limit, if its carbon can also become graphite with no barrier, which may be too easy, the precursor alone first goes on depositing at 300 °C in rev-vdW-DF2. Only bare C atoms and chains become graphite, so any other fragments can jam the face, and delay that by over 100 K. ", "rev-vdW-DF2": 0.0, "r²SCAN+rVV10": 0.0, "optB88-vdW": 0.0, "RPBE": 0.0}, {"member": "Mo₅Si₃(110)", "note": "The precursor's carbon has no sink in the model's main runs, so any that stays shuts the face, and limits the growth by assumption. A lack of deposition by the precursor alone, or a window's upper end, is therefore no sign that it's stable. In the other limit, if its carbon can also become graphite with no barrier, which may be too easy, the precursor alone first goes on depositing at 500 °C in rev-vdW-DF2. Only bare C atoms and chains become graphite, so any other fragments can jam the face, and delay that by over 100 K. ", "rev-vdW-DF2": 0.0, "r²SCAN+rVV10": 0.0, "optB88-vdW": 0.0, "RPBE": 0.0}, {"member": "hexagonal MoSi₂(10-11)", "note": "The precursor's carbon has no sink in the model's main runs, so any that stays shuts the face, and limits the growth by assumption. A lack of deposition by the precursor alone, or a window's upper end, is therefore no sign that it's stable. In the other limit, if its carbon can also become graphite with no barrier, which may be too easy, the precursor alone first goes on depositing at 525 °C in rev-vdW-DF2. Only bare C atoms and chains become graphite, so any other fragments can jam the face, and delay that by over 100 K. ", "rev-vdW-DF2": 0.0, "r²SCAN+rVV10": 0.0, "optB88-vdW": 0.0, "RPBE": 0.0}, {"member": "tetragonal MoSi₂(110)", "note": "The precursor's carbon has no sink in the model's main runs, so any that stays shuts the face, and limits the growth by assumption. A lack of deposition by the precursor alone, or a window's upper end, is therefore no sign that it's stable. In the other limit, if its carbon can also become graphite with no barrier, which may be too easy, the precursor alone first goes on depositing at 475 °C in rev-vdW-DF2. Only bare C atoms and chains become graphite, so any other fragments can jam the face, and delay that by over 100 K.", "rev-vdW-DF2": 0.0, "r²SCAN+rVV10": 0.0, "optB88-vdW": 0.0, "RPBE": 0.0}, {"member": "tetragonal MoSi₂(112)", "note": "With shared crowding, 0 K. At 400 °C rev-vdW-DF2 favours solid C after Mo(C6H6)2, by 0.57 eV an atom. The model keeps such atoms on top, for another dose to remove, so a real film may be less pure, or that solid. Any metal from the precursor by itself grows at this compound face's rates, though it would soon cover the face, so such growth may be false. The precursor's carbon has no sink in the model's main runs, so any that stays shuts the face, and limits the growth by assumption. A lack of deposition by the precursor alone, or a window's upper end, is therefore no sign that it's stable. In the other limit, if its carbon can also become graphite with no barrier, which may be too easy, the precursor alone still stops up to 650 °C in rev-vdW-DF2. Other residues, or fragments that don't reach bare C, can still shut the face, so that is no sign of stability either. Near or below the simulated amounts of Si*, DFT's layers rebuild the face or react, so their saturation is unsure, and a real face may go on reacting.", "rev-vdW-DF2": 50.0, "r²SCAN+rVV10": 0.0, "optB88-vdW": 50.0, "RPBE": 0.0}], "agreement": {"margin": 25.0, "all methods but RPBE": {"on_each_member's_sign": {"agree": 0, "disagree": 0, "too_close_to_tell": 5}, "on_each_pair's_order": {"agree": 0, "disagree": 0, "too_close_to_tell": 10}}, "all methods": {"on_each_member's_sign": {"agree": 0, "disagree": 0, "too_close_to_tell": 5}, "on_each_pair's_order": {"agree": 0, "disagree": 0, "too_close_to_tell": 10}}, "r²SCAN+rVV10 against rev-vdW-DF2": {"on_each_member's_sign": {"agree": 0, "disagree": 0, "too_close_to_tell": 5}, "on_each_pair's_order": {"agree": 0, "disagree": 0, "too_close_to_tell": 10}, "mean_difference": -10.0, "mean_absolute_difference_as_percent_of_the_mean_size": null, "mean_absolute_difference_in_changes_between_members_as_percent_of_their_mean_size": null}, "optB88-vdW against rev-vdW-DF2": {"on_each_member's_sign": {"agree": 1, "disagree": 0, "too_close_to_tell": 4}, "on_each_pair's_order": {"agree": 4, "disagree": 0, "too_close_to_tell": 6}, "mean_difference": 0.0, "mean_absolute_difference_as_percent_of_the_mean_size": null, "mean_absolute_difference_in_changes_between_members_as_percent_of_their_mean_size": null}, "RPBE against rev-vdW-DF2": {"on_each_member's_sign": {"agree": 0, "disagree": 0, "too_close_to_tell": 5}, "on_each_pair's_order": {"agree": 0, "disagree": 0, "too_close_to_tell": 10}, "mean_difference": -10.0, "mean_absolute_difference_as_percent_of_the_mean_size": null, "mean_absolute_difference_in_changes_between_members_as_percent_of_their_mean_size": null}}}]}